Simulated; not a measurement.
{"step": "CCHN* → CHC* + N*", "face": "NiAl(110)", "method": "r²SCAN+rVV10 single points in two plane-wave PAW programs, our DFT code and VASP 6.6.1 (at 600 eV, mostly on its GW or hard potentials, with real-space projectors and from a rough start in RPBE), on a saddle and the minima on its two sides, as rev-vdW-DF2 made them from a learned potential's path. They share the slab of 64 atoms, the k-mesh and the smearing. Both values are without spin, so that they can be compared. rev-vdW-DF2 found no moment at the saddle, though r²SCAN may have a lower, magnetic state. The minima needn't be the lowest states of the reactants and products, and a star marks what is adsorbed. This tests the programs, and says nothing of the functional's own error.", "bonded": {"before": "C to 1 Al and 2 Ni; C to 1 Ni; N to 2 Al and 1 Ni", "top": "C to 2 Al and 2 Ni; C to 1 Al and 1 Ni; N to 2 Al and 1 Ni", "after": "C to 2 Al and 2 Ni; C to 1 Al and 1 Ni; N to 2 Al and 3 Ni"}, "top_above_the_minimum_before_it_eV": {"our DFT code": 1.311, "VASP": 1.302, "difference": "0.009 eV, 0.7% of their mean size"}, "top_above_the_minimum_after_it_eV": {"our DFT code": 1.105, "VASP": 1.097, "difference": "0.008 eV, 0.7% of their mean size"}, "run_times": ["r²SCAN+rVV10 single point on a slab in our DFT code, with a search for lower electronic states, 3 runs (68 atoms): 119 to 139 s each on 16 vCPUs (AMD EPYC)."]}